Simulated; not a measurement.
{"reaction": "TiH2Cl2 + BH3 → TiH3Cl + BH2Cl", "what": "Exchange of ligands in the gas: Cl on Ti changes places with H on the B of BH3.", "about": "One reaction of two uncharged molecules in the gas. The first is a precursor for atomic layer or chemical vapour deposition, a fragment of one or the product of its earlier exchanges, and the other a co-reactant, etchant, by-product or radical that it may meet. Such reactions run where doses overlap, and are only analogues of those on a surface. The reaction was listed by rule, so the same pair may react faster in another way, and its molecules may never have been made. Each is taken as a monomer, though some, such as BH3 and many of Al's, dimerise. Formulas show which atoms are joined, and no multiple bonds.", "method": {"program": "PySCF 2.15.1, in Gaussian basis sets with density fitting. Elements beyond Kr have scalar-relativistic core potentials, and lighter ones no relativity.", "search": "The learned potential OrbMol-v2 searched each molecule's shapes, conformers and spins. It sought the path from random guesses with the bonds half made, and by drawing the free molecules together, and followed each saddle down on both sides. Isomers of one complex are taken to interconvert freely.", "structures": "The lowest few forms of each molecule and the lowest path's saddles were relaxed in ωB97X-D3(BJ), in def2-TZVP with def2-SVP on C and H. So were that path's intermediates, and the reactants' complex and the deepest one where the potential binds them by over 34 kJ/mol, in one whole spin. That functional also gave the harmonic vibrations (by finite differences), the dipoles, the Mayer bond orders and the Hirshfeld charges, whose free atoms are spherical, spin-restricted Hartree–Fock ones.", "energies": "Single points on those structures in def2-TZVPD, with no counterpoise correction. ωB97M-V is the main method, and each molecule has the spin that is lowest in it. Open shells are unrestricted, and so is a singlet saddle, pair's complex or molecule with a partly filled d shell, where ωB97X-D3(BJ) finds that lower. Those states were tested for stability only in that functional, from which the others start. The d⁰ molecules of Cr, Ru and Os were tested too, unless a doubt says otherwise, but are taken as open shells only where all four functionals prefer that by 8 kJ/mol or more, since exact exchange favours it. Other singlet molecules are restricted and untested. r²SCAN has no exact exchange, and usually puts barriers too low. Spin–orbit coupling is left out, but for the levels of free O, OH and halogen atoms, which are from separate first-order PBE0 runs in our DFT code.", "CCSD(T)": "On restricted Hartree–Fock orbitals with a frozen core, in def2-TZVPP, plus MP2's change on going to def2-QZVPP. It isn't extrapolated to a complete basis. Transition metals' outer s and p shells, and the d shells of Ga to Br and In to I, are correlated in these valence bases with no counterpoise correction, which overbinds their saddles and complexes (by up to 26 kJ/mol, or 39%, in a few tests in MP2).", "thermal_terms": "Ideal gases at 1 bar, of rigid rotors with unscaled harmonic vibrations, each in one conformer. The entropy of modes under about 100 cm⁻¹ is damped by Grimme's formula. All the methods share these terms.", "rates": "Transition-state theory from the free reactants over each saddle, with Eckart's tunnelling. That is in series with their meeting, as hard spheres 5 Å across, and with the products' parting, by detailed balance with such a meeting (or for a single product, with its falling apart at kT/h). They're forward rates, in the limit of high pressure, with any complex in a steady state. An error of 10 kJ/mol changes one eightfold at 300 °C. The shared entropies' error can be tenfold too, and isn't in the spread."}, "known_errors": ["Against measurements on small molecules, ωB97M-V missed three of our five marks. Its reaction enthalpies are off by 7 kJ/mol on average (8%) in 27 cases with no transition metal, which passed, and by 20 (24%) in 14 with one, which missed. Its 16 rates of abstraction are off threefold on average, which passed. Its 12 other rates are off twentyfold, and their changes between like cases by 106%, which missed. The worst are its only two of transition metals: Ti(NMe2)4 with NH3 is ten million times too slow, for no known reason, and Fe(CO)4 with H2, which changes spin, 20,000 times too fast. Its 20 activation energies are off by 7 kJ/mol (42%), which missed. In that order CCSD(T), which lacks that Ti case, is off by 6%, 16%, elevenfold, eightfold and 21%. Four more cases have no calculated rate. Nearly all the rates are of silanes and germanes, and none is of Mo, W, Ru, Rh or Ir, nor of an exchange between centres, a silylation, an addition to an oxo or a transfer of O.", "In 47 random cases with a rate, most of them small, a separate search from other random starts gave one over ten times higher in 1 (2%), by 300,000 times, and over ten times lower in 2.", "DFT refines only the potential's lowest saddle for a stage, unless that fails. "], "molecules": {"TiH2Cl2": {"spin": "singlet", "reacting_bonds": ["Ti–Cl 2.16 Å, order 1.14"], "dipole_D": 0.38, "symmetry_number": 2}, "BH3": {"spin": "singlet", "reacting_bonds": ["B–H 1.20 Å, order 0.98"], "charges_e": ["B +0.18"], "dipole_D": 0.0, "symmetry_number": 6}, "TiH3Cl": {"spin": "singlet", "reacting_bonds": ["Ti–H 1.68 Å, order 0.97"], "dipole_D": 0.77, "symmetry_number": 3}, "BH2Cl": {"spin": "singlet", "reacting_bonds": ["B–Cl 1.74 Å, order 1.32"], "charges_e": ["B +0.17"], "dipole_D": 0.64, "symmetry_number": 2}}, "reaction_enthalpy_at_298_K_kJ_mol": {"ωB97M-V": 103.1, "PW6B95-D3(BJ)": 107.8, "PBE0-D3(BJ)": 107.1, "r²SCAN-D4": 114.9, "CCSD(T)": 117.9, "range": "14.8 kJ/mol, 13% of their mean size", "signs": "agree"}, "of_which_zero_point_kJ_mol": -2.9, "reaction_entropy_at_298_K_J_mol_K": 8.7, "ωB97M-V_reaction_free_energy_at_1_bar_kJ_mol": {"100 °C": 99.7, "200 °C": 98.7, "300 °C": 97.6, "400 °C": 96.5}, "paths": [{"whole_spin": "singlet", "tries": 64, "path": "The lowest found. A lower one may exist.", "stages": [{"no_barrier": "On the potential the free reactants can fall together into the products' complex with no barrier. ωB97X-D3(BJ) single points at 23 places on that approach, from +1 to -101 kJ/mol over those molecules in their lowest spins, show none over 4 kJ/mol, though one between two of them wouldn't show, and that functional and basis tend to bind more than ωB97M-V does."}], "lowest_complexes_found": [{"what": "the reactants' complex", "enthalpy_over_the_free_reactants_at_298_K_kJ_mol": {"ωB97M-V": -208.9, "PW6B95-D3(BJ)": -229.7, "PBE0-D3(BJ)": -238.7, "r²SCAN-D4": -238.3, "range": "29.8 kJ/mol, 13% of their mean size", "signs": "agree"}, "entropy_at_298_K_J_mol_K": -147.8, "parting": ["Ti–Cl 2.18 Å, order 1.17", "B–H 1.28 Å, order 0.63"], "forming": ["Ti–H 1.88 Å, order 0.34", "B–Cl 3.69 Å, order 0.00"], "other_bonds_between_the_two": ["Ti–B 2.11 Å, order 0.65", "Ti–H 1.96 Å, order 0.27", "H–B 1.25 Å, order 0.70"], "charge_on_the_first_reactants_atoms_e": 0.09}]}], "rates": {"no_saddle": "The methods enter only by the reaction's free energy, so their agreement says nothing of the rate's error.", "°C": [100, 200, 300, 400], "log10_rate_constant_cm3_per_molecule_and_s": {"ωB97M-V": [-23.4, -20.2, -18.2, -16.8], "PW6B95-D3(BJ)": [-24.0, -20.8, -18.6, -17.1], "PBE0-D3(BJ)": [-23.9, -20.7, -18.6, -17.1], "r²SCAN-D4": [-25.0, -21.5, -19.3, -17.7], "CCSD(T)": [-25.4, -21.9, -19.6, -17.9], "range": [2.0, 1.7, 1.4, 1.1]}, "ωB97M-V_log10_chance_per_collision": [-14.2, -11.1, -9.1, -7.7], "ωB97M-V_limited_at_300_°C_by": "the products' parting, so this is only a ceiling, and the need to line up can make the real rate far lower"}, "doubts": ["Some of these results are doubtful; see the notes after them."], "notes_on_the_results": {"doubts": ["At 100 °C and 1 bar a complex's free energy in ωB97M-V is 153 kJ/mol under both the free reactants' and the products'. So once collisions have cooled it the pair can be held there, and the products may come far more slowly than this rate, which counts only free reactants."]}, "run_times": ["search over shapes, conformers and spins, with the learned potential OrbMol-v2, 4 runs (4 to 5 atoms): 12 to 13 s each on 4 vCPUs (AMD EPYC, Intel Xeon).", "ωB97X-D3(BJ) relaxations and vibrations, and single points in four functionals, in PySCF, 4 runs (4 to 5 atoms): 14 to 83 s each on 4 vCPUs (AMD EPYC, Intel Xeon).", "search for a reaction's path, with the learned potential OrbMol-v2 (9 atoms): 113 s on 16 vCPUs (AMD EPYC).", "ωB97X-D3(BJ) single points along a path, in PySCF (9 atoms): 319 s on 8 vCPUs (Intel Xeon).", "ωB97X-D3(BJ) relaxation of a complex, its vibrations, and single points in four functionals, in PySCF (9 atoms): 234 s on 8 vCPUs (AMD EPYC).", "CCSD(T) in a triple-zeta basis, and MP2 in that and a quadruple-zeta one, in PySCF, 4 runs (4 to 5 atoms): 5 to 156 s each on 4 vCPUs (AMD EPYC)."]}